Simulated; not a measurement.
{"material": "Pna2₁ ZnSiN₂(100) on P6₃mc GaN(10-10)", "family": "junctions of semiconductors and insulators", "design": {"substrate": "GaN", "film": "ZnSiN2", "fit": 1}, "method": "One abrupt interface between two stoichiometric slabs in vacuum, at 0 K, with the film strained to the substrate. Indices are on the axes of each space group's standard setting. Each crystal was relaxed beforehand in r²SCAN+rVV10 in VASP. The learned potential PET-MAD ranked its faces and endings, and with D3 chose the arrangement, and but for magnetic metals and some other magnets set the film's thinning and inner displacements and each slab's far face, which DFT holds as they are. r²SCAN+rVV10 in our DFT code (PAW, 480 eV, dipole correction) relaxed up to 6 Å on each side of the interface, and the same atoms of each slab alone, for up to three pairs of endings. The values are those of the pair with the highest work of separation less the cost of its two cuts, which is the potential's less what the bare slabs gain in DFT. Band edges are those of the unstrained bulk crystals in HSE06, plus any spin–orbit shift from r²SCAN in VASP, lined up by the atoms' potentials in each slab's middle, and followed to the interface along any field there.", "check_against_measurements": {"summary": "The valence offsets were compared with published measurements on 103 pairs, whatever face was measured, and the conduction offsets on 40, many of them derived from measured gaps. They were 0.91 and 0.93 eV off (root mean square). Half of the valence offsets were within 0.38 eV, but 19 missed by over 1 eV, and the worst by 3.9 eV. Sorted afterwards, those with a face that is said to be made neutral by a partly filled plane, or with a warning of a field, did no better than predicting no change, and those with a gap of over 6 eV were about 1.2 eV off. The work and the dipole are unchecked. About a fifth of the library was added after this comparison: most of its magnets, ordered alloys and semimetals, every crystal of over 24 atoms, and those with Pr, Nd or a noble gas.", "properties": {"valence offset": {"bar": "missed, with a mean error in a change of 0.92 eV, against a bar of 0.35 and 1.76 for predicting no change", "least_change_taken_as_resolved": "0.95 eV"}, "conduction offset": {"bar": "missed, with a mean error in a change of 0.70 eV, against a bar of 0.35 and 1.42 for predicting no change", "least_change_taken_as_resolved": "0.95 eV"}}}, "warnings": ["Nothing tests how far the two crystals would react in time, or whether this interface could be grown. Other faces, endings or oxygen contents can give very different values."], "substrate": {"formula": "GaN", "space_group": "P6_3mc", "lattice_lengths_A": [3.182, 3.182, 5.183], "face": "(10-10)", "cells_in_the_ending": 1, "outer_planes_before_relaxing": "GaN, GaN at 0.9 Å, GaN at 2.8 Å", "on_the_relaxed_bare_face": "each element's outermost atom lies at a depth of 0.0 Å for N and 0.2 Å for Ga", "hse06_gap_eV": 3.2, "r2scan_rvv10_gap_without_spin_orbit_coupling_eV": 2.32, "spin_orbit_coupling_included": true, "bare_ionisation_energy_eV": 6.54, "bare_electron_affinity_eV": 3.34}, "film": {"formula": "ZnSiN2", "space_group": "Pna2_1", "lattice_lengths_A": [5.229, 6.244, 5.019], "face": "(100)", "cells_in_the_ending": 1, "outer_planes_before_relaxing": "ZnSiN₂, ZnSiN₂ at 1.0 Å, ZnSiN₂ at 2.8 Å", "on_the_relaxed_bare_face": "each element's outermost atom lies at a depth of 0.0 Å for N, 0.2 Å for Zn and 0.5 Å for Si", "note": "The lattice lengths are the unstrained crystal's, and the bare levels the strained film's.", "hse06_gap_eV": 4.88, "r2scan_rvv10_gap_without_spin_orbit_coupling_eV": 3.86, "spin_orbit_coupling_included": true, "bare_ionisation_energy_eV": 7.12, "bare_electron_affinity_eV": 2.24}, "fit": "1 cell of ZnSiN₂(100) on 2 of GaN(10-10), with [001] along [0001], in 33.0 Å² and 112 atoms; the film is strained by +3.3% and +1.9% in the plane and −1.3% along its normal", "values": {"valence_offset_eV": -0.51, "conduction_offset_eV": 1.17, "work_of_separation_J_per_m2": 4.01, "shortest_distance_across_A": 1.78, "interface_dipole_eV": 0.07, "alignment": "straddling (type I), with the lower conduction edge in GaN and the higher valence edge in GaN"}, "standard_errors": {}, "definitions": {"valence_offset_eV": "The film's valence edge less the substrate's.", "conduction_offset_eV": "The film's conduction edge less the substrate's.", "work_of_separation_J_per_m2": "The energy to part the interface into two relaxed slabs, with the film still strained.", "shortest_distance_across_A": "The shortest distance between an atom of the substrate and one of the film.", "interface_dipole_eV": "How far joining raises the film's levels against the substrate's, from where a common vacuum level puts them."}, "search": ["the learned potential PET-MAD, with D3's dispersion, relaxed 32 placings, and has a work of separation of 3.97 J/m² for this one", "GaN ends, before relaxing and in one cell of its face, in GaN, GaN at 0.9 Å, GaN at 2.8 Å", "ZnSiN₂ ends, before relaxing and in one cell of its face, in ZnSiN₂, ZnSiN₂ at 1.0 Å, ZnSiN₂ at 2.8 Å"], "other_endings": [], "bonding": "shortest distance across 1.78 Å (Si–N, the film's atom first); contacts within 1.17 times their covalent radii and 0.7 Å of both atoms' shortest: Si–N 3.0 per nm² at 1.78 Å, N–Ga 6.1 per nm² at 1.91–2.01 Å, Zn–N 3.0 per nm² at 1.99 Å", "structure": {"cell_A": [[0.0, 5.183, 0.0], [-6.365, 0.0, 0.0], [0.0, 0.0, 50.4]], "symbols": "Ga N Ga N Ga N Ga N Ga N Ga N Ga N Ga N Ga N Ga N Ga N Ga N Ga N Ga N Ga N Ga N Ga N Ga N Ga N Ga N Ga N Ga N Ga N Ga N Ga N Ga N Ga N Ga N N Zn Si N N Si Zn N N Zn Si N N Si Zn N N Zn Si N N Si Zn N N Zn Si N N Si Zn N N Zn Si N N Si Zn N N Zn Si N N Si Zn N N Zn Si N N Si Zn N", "substrate_atoms": 56, "positions_from_the_learned_potential_A": [[-0.0, 5.01, 7.68], [-6.36, 3.22, 7.42], [-1.59, 2.61, 8.22], [-1.59, 0.66, 8.29], [-1.59, 5.16, 10.19], [-1.59, 3.22, 10.14], [-3.18, 2.61, 11.05], [-3.18, 0.65, 11.06], [-0.0, 5.18, 12.9], [-0.0, 3.23, 12.9], [-1.59, 2.59, 13.82], [-1.59, 0.64, 13.82], [-1.59, 5.18, 15.65], [-1.59, 3.23, 15.65], [-3.18, 2.59, 16.57], [-3.18, 0.64, 16.57], [-0.0, 5.18, 18.41], [-0.0, 3.23, 18.41], [-1.59, 2.59, 19.33], [-1.59, 0.64, 19.33], [-1.59, 5.18, 21.15], [-1.59, 3.23, 21.15], [-3.18, 2.59, 22.06], [-3.16, 0.64, 22.07], [-6.35, 0.01, 23.91], [-0.02, 3.24, 23.93], [-1.61, 2.64, 24.83], [-1.57, 0.63, 24.94], [-3.18, 5.01, 7.68], [-3.18, 3.22, 7.42], [-4.77, 2.61, 8.22], [-4.77, 0.66, 8.29], [-4.77, 5.16, 10.19], [-4.77, 3.22, 10.14], [-6.36, 2.61, 11.05], [-0.0, 0.65, 11.06], [-3.18, 5.18, 12.9], [-3.18, 3.23, 12.9], [-4.77, 2.59, 13.82], [-4.77, 0.64, 13.82], [-4.77, 5.18, 15.65], [-4.77, 3.23, 15.65], [-6.36, 2.59, 16.57], [-6.36, 0.64, 16.57], [-3.18, 5.18, 18.41], [-3.18, 3.23, 18.41], [-4.77, 2.59, 19.33], [-4.77, 0.64, 19.33], [-4.77, 0.01, 21.17], [-4.78, 3.23, 21.17], [-0.01, 2.59, 22.08], [-0.02, 0.64, 22.08], [-3.19, 0.01, 23.91], [-3.17, 3.24, 23.87], [-4.76, 2.58, 24.79], [-4.78, 0.66, 24.73], [-0.14, 0.6, 42.98], [-0.04, 2.47, 42.76], [-3.11, 2.54, 42.47], [-3.01, 0.91, 42.67], [-1.73, 3.5, 42.29], [-1.53, 0.11, 42.18], [-4.8, 0.08, 42.24], [-4.61, 3.18, 41.97], [-1.45, 0.54, 40.43], [-1.56, 2.63, 40.25], [-4.8, 2.65, 40.26], [-4.96, 0.91, 40.16], [-6.19, 3.49, 39.64], [-0.0, 0.09, 39.55], [-3.2, 0.08, 39.51], [-3.36, 3.16, 39.38], [-0.18, 0.56, 37.87], [-0.02, 2.66, 37.76], [-3.18, 2.66, 37.71], [-3.01, 0.89, 37.6], [-1.77, 3.48, 37.06], [-1.6, 0.07, 36.96], [-4.78, 0.07, 36.91], [-4.61, 3.16, 36.8], [-1.43, 0.57, 35.29], [-1.59, 2.66, 35.18], [-4.78, 2.66, 35.13], [-4.95, 0.89, 35.03], [-6.19, 3.48, 34.48], [-0.0, 0.07, 34.38], [-3.2, 0.07, 34.32], [-3.36, 3.15, 34.21], [-0.18, 0.56, 32.71], [-0.02, 2.66, 32.6], [-3.18, 2.66, 32.54], [-3.01, 0.89, 32.44], [-1.77, 3.48, 31.9], [-1.6, 0.07, 31.8], [-4.78, 0.07, 31.74], [-4.61, 3.16, 31.63], [-1.43, 0.56, 30.13], [-1.58, 2.65, 30.03], [-4.78, 2.66, 29.96], [-4.97, 0.9, 29.86], [-6.2, 3.48, 29.33], [-0.01, 0.06, 29.21], [-3.21, 0.06, 29.19], [-3.33, 3.15, 29.08], [-0.22, 0.55, 27.53], [-0.01, 2.63, 27.47], [-3.22, 2.64, 27.41], [-3.02, 0.88, 27.33], [-1.79, 3.45, 26.66], [-1.65, 0.08, 26.63], [-4.79, 5.18, 26.6], [-4.66, 3.15, 26.61]], "relaxed_positions_A": [[-0.0, 5.01, 7.68], [-6.36, 3.22, 7.42], [-1.59, 2.61, 8.22], [-1.59, 0.66, 8.29], [-1.59, 5.16, 10.19], [-1.59, 3.22, 10.14], [-3.18, 2.61, 11.05], [-3.18, 0.65, 11.06], [0.0, 5.18, 12.9], [0.0, 3.23, 12.9], [-1.59, 2.59, 13.82], [-1.59, 0.64, 13.82], [-1.59, 5.18, 15.65], [-1.59, 3.23, 15.65], [-3.18, 2.59, 16.57], [-3.18, 0.64, 16.57], [0.0, 5.18, 18.41], [0.0, 3.23, 18.41], [-1.59, 2.59, 19.33], [-1.59, 0.64, 19.33], [-1.59, 5.18, 21.15], [-1.59, 3.23, 21.15], [-3.18, 2.59, 22.06], [-3.16, 0.64, 22.07], [-6.35, 0.0, 23.91], [-0.02, 3.23, 23.93], [-1.61, 2.63, 24.84], [-1.57, 0.63, 24.94], [-3.18, 5.01, 7.68], [-3.18, 3.22, 7.42], [-4.77, 2.61, 8.22], [-4.77, 0.66, 8.29], [-4.77, 5.16, 10.19], [-4.77, 3.22, 10.14], [-6.36, 2.61, 11.05], [-0.0, 0.65, 11.06], [-3.18, 5.18, 12.9], [-3.18, 3.23, 12.9], [-4.77, 2.59, 13.82], [-4.77, 0.64, 13.82], [-4.77, 5.18, 15.65], [-4.77, 3.23, 15.65], [-6.36, 2.59, 16.57], [-6.36, 0.64, 16.57], [-3.18, 5.18, 18.41], [-3.18, 3.23, 18.41], [-4.77, 2.59, 19.33], [-4.77, 0.64, 19.33], [-4.77, 0.0, 21.17], [-4.78, 3.23, 21.17], [-0.01, 2.59, 22.08], [-0.02, 0.64, 22.07], [-3.19, 0.0, 23.91], [-3.16, 3.24, 23.87], [-4.76, 2.57, 24.79], [-4.77, 0.66, 24.73], [-0.14, 0.6, 42.99], [-0.04, 2.47, 42.77], [-3.12, 2.54, 42.48], [-3.01, 0.91, 42.68], [-1.74, 3.5, 42.3], [-1.53, 0.11, 42.19], [-4.8, 0.08, 42.25], [-4.61, 3.18, 41.98], [-1.45, 0.54, 40.44], [-1.56, 2.63, 40.26], [-4.8, 2.65, 40.27], [-4.96, 0.91, 40.17], [-6.2, 3.49, 39.65], [-0.0, 0.09, 39.56], [-3.21, 0.08, 39.52], [-3.36, 3.16, 39.4], [-0.18, 0.56, 37.88], [-0.02, 2.66, 37.77], [-3.19, 2.66, 37.72], [-3.01, 0.89, 37.61], [-1.77, 3.48, 37.07], [-1.61, 0.07, 36.97], [-4.78, 0.07, 36.92], [-4.61, 3.16, 36.81], [-1.43, 0.57, 35.3], [-1.59, 2.66, 35.19], [-4.79, 2.66, 35.14], [-4.96, 0.89, 35.04], [-6.19, 3.49, 34.49], [-0.0, 0.07, 34.39], [-3.2, 0.07, 34.33], [-3.36, 3.15, 34.22], [-0.18, 0.56, 32.72], [-0.02, 2.66, 32.61], [-3.19, 2.66, 32.55], [-3.01, 0.89, 32.45], [-1.77, 3.48, 31.91], [-1.61, 0.07, 31.81], [-4.78, 0.07, 31.75], [-4.61, 3.16, 31.64], [-1.43, 0.56, 30.14], [-1.58, 2.65, 30.04], [-4.78, 2.67, 29.97], [-4.97, 0.9, 29.86], [-6.2, 3.49, 29.34], [-0.02, 0.07, 29.22], [-3.2, 0.06, 29.19], [-3.33, 3.15, 29.09], [-0.22, 0.54, 27.53], [-0.02, 2.64, 27.48], [-3.23, 2.64, 27.42], [-3.02, 0.88, 27.33], [-1.8, 3.45, 26.66], [-1.65, 0.08, 26.63], [-4.79, 5.19, 26.61], [-4.66, 3.16, 26.61]], "largest_force_eV_per_A": 0.048}, "run_times": ["structure search with the learned potential PET-MAD and D3 (112 atoms): 269 s on 16 vCPUs (AMD EPYC).", "r²SCAN+rVV10 potentials and edges of a bulk crystal in our DFT code, 2 runs (4 to 16 atoms): 5 to 6 s each on 16 vCPUs (AMD EPYC, Intel Xeon).", "HSE06 band edges of a bulk crystal in our DFT code, 2 runs (4 to 16 atoms): 9 to 12 s each on 16 vCPUs (Intel Xeon).", "r²SCAN+rVV10 relaxation of a slab in our DFT code, 3 runs (56 to 112 atoms): 41 to 129 s each on 16 vCPUs (AMD EPYC).", "r²SCAN+rVV10 single point of a slab in our DFT code, 3 runs (56 to 112 atoms): 16 to 76 s each on 16 vCPUs (AMD EPYC)."]}